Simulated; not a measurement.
{"material": "P6₃/mmc Sc₂O₂S(0001) on Pnma MoO₃(100)", "family": "junctions of semiconductors and insulators", "design": {"substrate": "MoO3", "film": "Sc2O2S", "fit": 1}, "method": "One abrupt interface between two stoichiometric slabs in vacuum, at 0 K, with the film strained to the substrate. Indices are on the axes of each space group's standard setting. Each crystal was relaxed beforehand in r²SCAN+rVV10 in VASP. The learned potential PET-MAD ranked its faces and endings, and with D3 chose the arrangement, and but for magnetic metals and some other magnets set the film's thinning and inner displacements and each slab's far face, which DFT holds as they are. r²SCAN+rVV10 in our DFT code (PAW, 480 eV, dipole correction) relaxed up to 6 Å on each side of the interface, and the same atoms of each slab alone, for up to three pairs of endings. The values are those of the pair with the highest work of separation less the cost of its two cuts, which is the potential's less what the bare slabs gain in DFT. Band edges are those of the unstrained bulk crystals in HSE06, plus any spin–orbit shift from r²SCAN in VASP, lined up by the atoms' potentials in each slab's middle, and followed to the interface along any field there.", "check_against_measurements": {"summary": "The valence offsets were compared with published measurements on 103 pairs, whatever face was measured, and the conduction offsets on 40, many of them derived from measured gaps. They were 0.91 and 0.93 eV off (root mean square). Half of the valence offsets were within 0.38 eV, but 19 missed by over 1 eV, and the worst by 3.9 eV. Sorted afterwards, those with a face that is said to be made neutral by a partly filled plane, or with a warning of a field, did no better than predicting no change, and those with a gap of over 6 eV were about 1.2 eV off. The work and the dipole are unchecked. About a fifth of the library was added after this comparison: most of its magnets, ordered alloys and semimetals, every crystal of over 24 atoms, and those with Pr, Nd or a noble gas.", "properties": {"valence offset": {"bar": "missed, with a mean error in a change of 0.92 eV, against a bar of 0.35 and 1.76 for predicting no change", "least_change_taken_as_resolved": "0.95 eV"}, "conduction offset": {"bar": "missed, with a mean error in a change of 0.70 eV, against a bar of 0.35 and 1.42 for predicting no change", "least_change_taken_as_resolved": "0.95 eV"}}}, "warnings": ["Nothing tests how far the two crystals would react in time, or whether this interface could be grown. Other faces, endings or oxygen contents can give very different values."], "substrate": {"formula": "MoO3", "space_group": "Pnma", "lattice_lengths_A": [13.616, 3.687, 3.901], "face": "(100)", "cells_in_the_ending": 1, "outer_planes_before_relaxing": "O, MoO at 1.8 Å, O at 2.2 Å", "on_the_relaxed_bare_face": "each element's outermost atom lies at a depth of 0.0 Å for O and 1.7 Å for Mo", "hse06_gap_eV": 3.2, "r2scan_rvv10_gap_without_spin_orbit_coupling_eV": 2.25, "spin_orbit_coupling_included": true, "bare_ionisation_energy_eV": 9.53, "bare_electron_affinity_eV": 6.33}, "film": {"formula": "Sc2O2S", "space_group": "P6_3/mmc", "lattice_lengths_A": [3.527, 3.527, 12.538], "face": "(0001)", "cells_in_the_ending": 1, "outer_planes_before_relaxing": "O, Sc at 0.5 Å, S at 2.3 Å", "on_the_relaxed_bare_face": "each element's outermost atom lies at a depth of 0.0 Å for O, 0.6 Å for Sc and 2.4 Å for S", "note": "The lattice lengths are the unstrained crystal's, and the bare levels the strained film's.", "hse06_gap_eV": 3.24, "r2scan_rvv10_gap_without_spin_orbit_coupling_eV": 2.39, "spin_orbit_coupling_included": false, "bare_ionisation_energy_eV": 5.97, "bare_electron_affinity_eV": 2.72}, "fit": "4 cells of Sc₂O₂S(0001) on 3 of MoO₃(100), with [11-20] along [010], in 43.2 Å² and 132 atoms; the film is strained by +4.5% and −4.2% in the plane and +0.1% along its normal", "values": {"valence_offset_eV": 2.62, "conduction_offset_eV": 2.66, "work_of_separation_J_per_m2": 0.28, "shortest_distance_across_A": 2.48, "interface_dipole_eV": -0.95, "alignment": "staggered (type II), with the lower conduction edge in MoO₃ and the higher valence edge in Sc₂O₂S"}, "standard_errors": {}, "definitions": {"valence_offset_eV": "The film's valence edge less the substrate's.", "conduction_offset_eV": "The film's conduction edge less the substrate's.", "work_of_separation_J_per_m2": "The energy to part the interface into two relaxed slabs, with the film still strained.", "shortest_distance_across_A": "The shortest distance between an atom of the substrate and one of the film.", "interface_dipole_eV": "How far joining raises the film's levels against the substrate's, from where a common vacuum level puts them."}, "search": ["the learned potential PET-MAD, with D3's dispersion, relaxed 32 placings, and has a work of separation of 0.54 J/m² for this one", "MoO₃ ends, before relaxing and in one cell of its face, in O, MoO at 1.8 Å, O at 2.2 Å", "Sc₂O₂S ends, before relaxing and in one cell of its face, in O, Sc at 0.5 Å, S at 2.3 Å"], "other_endings": [], "bonding": "shortest distance across 2.48 Å (Sc–O, the film's atom first); contacts within 1.17 times their covalent radii and 0.7 Å of both atoms' shortest: Sc–O 7.0 per nm² at 2.48–2.53 Å", "structure": {"cell_A": [[3.687, 0.0, 0.0], [0.0, 11.704, 0.0], [0.0, 0.0, 53.76]], "symbols": "O Mo O O O O Mo O O Mo O O O O Mo O O Mo O O O O Mo O O Mo O O O O Mo O O Mo O O O O Mo O O Mo O O O O Mo O O Mo O O O O Mo O O Mo O O O O Mo O O Mo O O O O Mo O O Sc S Sc O O Sc S Sc O O Sc S Sc O O Sc S Sc O O Sc S Sc O O Sc S Sc O O Sc S Sc O O Sc S Sc O O Sc S Sc O O Sc S Sc O O Sc S Sc O O Sc S Sc O", "substrate_atoms": 72, "positions_from_the_learned_potential_A": [[0.92, 0.11, 7.36], [0.92, 0.28, 9.02], [0.92, 2.02, 9.23], [2.76, 11.69, 9.56], [0.92, 3.9, 11.4], [2.76, 1.88, 11.7], [2.76, 3.61, 11.92], [2.77, 3.77, 13.59], [0.92, 1.82, 14.18], [0.92, 1.65, 15.85], [0.92, 3.82, 16.07], [2.77, 1.95, 16.38], [0.92, 1.95, 18.2], [2.77, 0.08, 18.51], [2.77, 2.25, 18.73], [2.77, 2.08, 20.4], [0.92, 0.13, 20.99], [0.95, 0.27, 22.65], [0.94, 2.01, 22.92], [2.8, 0.01, 23.25], [0.95, 3.86, 25.14], [2.8, 1.91, 25.77], [2.83, 3.65, 25.69], [2.89, 4.16, 27.31], [0.92, 4.01, 7.36], [0.92, 4.18, 9.02], [0.92, 5.92, 9.23], [2.76, 3.89, 9.56], [0.92, 7.8, 11.4], [2.76, 5.78, 11.7], [2.76, 7.51, 11.92], [2.77, 7.67, 13.59], [0.92, 5.72, 14.18], [0.92, 5.55, 15.85], [0.92, 7.72, 16.07], [2.77, 5.85, 16.38], [0.92, 5.85, 18.2], [2.77, 3.98, 18.51], [2.77, 6.15, 18.73], [2.77, 5.99, 20.4], [0.92, 4.04, 20.99], [0.93, 4.17, 22.65], [0.91, 5.91, 22.9], [2.78, 3.86, 23.21], [0.82, 7.81, 25.0], [2.73, 5.8, 25.24], [2.6, 7.51, 25.5], [2.38, 7.6, 27.18], [0.92, 7.92, 7.36], [0.92, 8.09, 9.02], [0.92, 9.82, 9.23], [2.76, 7.79, 9.56], [0.92, 0.0, 11.4], [2.76, 9.68, 11.7], [2.76, 11.41, 11.92], [2.77, 11.57, 13.59], [0.92, 9.62, 14.18], [0.92, 9.45, 15.85], [0.92, 11.62, 16.07], [2.77, 9.75, 16.38], [0.92, 9.75, 18.2], [2.77, 7.89, 18.51], [2.77, 10.05, 18.73], [2.77, 9.89, 20.4], [0.92, 7.94, 20.99], [0.87, 8.09, 22.65], [0.9, 9.83, 22.9], [2.71, 7.8, 23.21], [1.0, 0.01, 25.17], [2.76, 9.67, 25.33], [2.9, 11.36, 25.68], [3.07, 11.29, 27.36], [3.37, 2.7, 46.4], [1.53, 1.75, 45.82], [3.37, 0.77, 44.04], [1.53, 1.76, 42.24], [3.38, 2.68, 41.73], [1.53, 1.83, 40.11], [3.38, 2.75, 39.59], [3.38, 0.81, 37.79], [3.38, 2.75, 35.99], [1.53, 1.83, 35.47], [3.38, 2.69, 33.87], [1.53, 1.76, 33.33], [3.36, 0.77, 31.61], [1.52, 1.77, 29.86], [3.38, 2.64, 29.32], [1.53, 5.63, 46.4], [3.38, 4.67, 45.82], [1.53, 3.7, 44.04], [3.38, 4.69, 42.24], [1.53, 5.61, 41.73], [3.38, 4.75, 40.11], [1.53, 5.68, 39.59], [1.53, 3.74, 37.79], [1.53, 5.68, 35.99], [3.38, 4.75, 35.47], [1.53, 5.61, 33.85], [3.37, 4.69, 33.3], [1.53, 3.73, 31.57], [3.32, 4.69, 29.62], [1.46, 5.65, 29.2], [3.37, 8.56, 46.4], [1.53, 7.6, 45.82], [3.37, 6.62, 44.04], [1.53, 7.61, 42.24], [3.38, 8.54, 41.73], [1.53, 7.68, 40.11], [3.38, 8.6, 39.59], [3.38, 6.67, 37.79], [3.38, 8.6, 35.99], [1.53, 7.68, 35.47], [3.38, 8.52, 33.86], [1.54, 7.61, 33.29], [3.36, 6.62, 31.5], [1.6, 7.65, 29.63], [3.49, 8.65, 29.24], [1.53, 11.48, 46.4], [3.38, 10.53, 45.82], [1.53, 9.55, 44.04], [3.38, 10.54, 42.24], [1.53, 11.46, 41.73], [3.38, 10.61, 40.11], [1.53, 11.53, 39.59], [1.53, 9.59, 37.79], [1.53, 11.53, 35.99], [3.38, 10.61, 35.47], [1.54, 11.45, 33.87], [3.38, 10.52, 33.31], [1.56, 9.55, 31.55], [3.36, 10.62, 29.68], [1.47, 11.55, 29.33]], "relaxed_positions_A": [[0.92, 0.11, 7.36], [0.92, 0.28, 9.02], [0.92, 2.02, 9.23], [2.76, 11.69, 9.56], [0.92, 3.9, 11.4], [2.76, 1.88, 11.7], [2.76, 3.61, 11.92], [2.77, 3.77, 13.59], [0.92, 1.82, 14.18], [0.92, 1.65, 15.85], [0.92, 3.82, 16.07], [2.77, 1.95, 16.38], [0.92, 1.95, 18.2], [2.77, 0.08, 18.51], [2.77, 2.25, 18.73], [2.77, 2.08, 20.4], [0.92, 0.13, 20.99], [0.95, 0.3, 22.66], [0.95, 2.03, 22.88], [2.8, 0.03, 23.21], [0.95, 3.87, 24.99], [2.8, 1.91, 25.56], [2.81, 3.68, 25.54], [2.88, 4.1, 27.17], [0.92, 4.01, 7.36], [0.92, 4.18, 9.02], [0.92, 5.92, 9.23], [2.76, 3.89, 9.56], [0.92, 7.8, 11.4], [2.76, 5.78, 11.7], [2.76, 7.51, 11.92], [2.77, 7.67, 13.59], [0.92, 5.72, 14.18], [0.92, 5.55, 15.85], [0.92, 7.72, 16.07], [2.77, 5.85, 16.38], [0.92, 5.85, 18.2], [2.77, 3.98, 18.51], [2.77, 6.15, 18.73], [2.77, 5.99, 20.4], [0.92, 4.04, 20.99], [0.94, 4.2, 22.65], [0.91, 5.93, 22.87], [2.78, 3.9, 23.22], [0.82, 7.81, 24.95], [2.74, 5.82, 25.21], [2.61, 7.55, 25.49], [2.34, 7.6, 27.16], [0.92, 7.92, 7.36], [0.92, 8.09, 9.02], [0.92, 9.82, 9.23], [2.76, 7.79, 9.56], [0.92, 0.0, 11.4], [2.76, 9.68, 11.7], [2.76, 11.41, 11.92], [2.77, 11.57, 13.59], [0.92, 9.62, 14.18], [0.92, 9.45, 15.85], [0.92, 11.62, 16.07], [2.77, 9.75, 16.38], [0.92, 9.75, 18.2], [2.77, 7.89, 18.51], [2.77, 10.05, 18.73], [2.77, 9.89, 20.4], [0.92, 7.94, 20.99], [0.87, 8.12, 22.65], [0.9, 9.85, 22.87], [2.71, 7.83, 23.17], [0.99, -0.0, 25.03], [2.75, 9.69, 25.32], [2.88, 11.43, 25.59], [3.07, 11.42, 27.26], [3.38, 2.71, 46.36], [1.54, 1.75, 45.79], [3.38, 0.77, 44.0], [1.54, 1.76, 42.21], [3.39, 2.69, 41.69], [1.54, 1.83, 40.07], [3.38, 2.75, 39.55], [3.38, 0.82, 37.75], [3.39, 2.75, 35.95], [1.54, 1.83, 35.43], [3.38, 2.7, 33.82], [1.54, 1.76, 33.31], [3.37, 0.78, 31.55], [1.52, 1.75, 29.78], [3.39, 2.63, 29.22], [1.54, 5.63, 46.36], [3.38, 4.68, 45.79], [1.54, 3.7, 44.0], [3.38, 4.69, 42.21], [1.54, 5.61, 41.69], [3.38, 4.76, 40.07], [1.54, 5.68, 39.55], [1.54, 3.74, 37.75], [1.54, 5.68, 35.95], [3.38, 4.76, 35.43], [1.54, 5.62, 33.8], [3.38, 4.7, 33.28], [1.54, 3.73, 31.5], [3.33, 4.66, 29.54], [1.47, 5.63, 29.1], [3.38, 8.56, 46.36], [1.54, 7.6, 45.79], [3.38, 6.63, 44.0], [1.54, 7.62, 42.21], [3.39, 8.54, 41.69], [1.54, 7.68, 40.07], [3.38, 8.61, 39.55], [3.38, 6.67, 37.75], [3.39, 8.61, 35.95], [1.54, 7.68, 35.43], [3.39, 8.52, 33.81], [1.55, 7.61, 33.27], [3.38, 6.63, 31.43], [1.6, 7.63, 29.56], [3.51, 8.64, 29.15], [1.54, 11.49, 46.36], [3.38, 10.53, 45.79], [1.54, 9.55, 44.0], [3.38, 10.54, 42.21], [1.54, 11.47, 41.69], [3.38, 10.61, 40.07], [1.54, 11.53, 39.55], [1.54, 9.6, 37.75], [1.54, 11.53, 35.95], [3.38, 10.61, 35.43], [1.54, 11.46, 33.82], [3.39, 10.53, 33.29], [1.57, 9.55, 31.49], [3.38, 10.59, 29.64], [1.48, 11.53, 29.24]], "largest_force_eV_per_A": 0.048}, "run_times": ["structure search with the learned potential PET-MAD and D3 (132 atoms): 340 s on 16 vCPUs (AMD EPYC).", "r²SCAN+rVV10 potentials and edges of a bulk crystal in our DFT code, 2 runs (10 to 16 atoms): 6 to 7 s each on 16 vCPUs (AMD EPYC, Intel Xeon).", "HSE06 band edges of a bulk crystal in our DFT code, 2 runs (10 to 16 atoms): 10 to 13 s each on 16 vCPUs (AMD EPYC, Intel Xeon).", "r²SCAN+rVV10 relaxation of a slab in our DFT code, 3 runs (60 to 132 atoms): 49 to 453 s each on 16 vCPUs (AMD EPYC, Intel Xeon).", "r²SCAN+rVV10 single point of a slab in our DFT code, 3 runs (60 to 132 atoms): 25 to 524 s each on 16 vCPUs (AMD EPYC, Intel Xeon)."]}